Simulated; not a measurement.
{"title": "Ordered monolayers of R–COOH (R = butyl) on bare β-Ga₂O₃(010), rebuilt into ridges", "method": "Plane-wave PAW DFT in VASP 6.6.1, at 0 K with no vibrations. rev-vdW-DF2 relaxed the structures, and r²SCAN+rVV10, optB88-vdW and BEEF-vdW are single points on those. The three vdW-DFs use VASP's recommended PAW datasets at 500 eV, and r²SCAN+rVV10 harder ones at 600 eV. The single points have real-space projectors, a dipole correction and on a metal a finer mesh of k-points than the relaxations. Smearing is Gaussian, of 0.15 eV on a metal and otherwise 0.03, and energies are extrapolated to none. At each density, rigid molecules with extended chains were packed from random starts, the learned potential PET-MAD-S with D3 relaxed and varied the best of those, and DFT relaxed the lowest few. The free molecule is the lowest of up to four conformers, with its chain extended. A second search on the potential began from the lowest arrangements of the heads and their protons that it had found with ethyl tails. Where a layer seemed to lie too high it had a further start, which was built from a like layer with another tail or on a like face, or came from a longer search on the potential.", "known_errors": "This kind of calculation missed our marks against measured monolayers, each of which was compared at its measured density, or else at the one with the lowest energy per molecule. For 33 layers the change of work function was off by 0.5 to 0.6 eV (69 to 87%, by the functional), mostly too negative, which is about as poor as guessing one value. Only 8 of those were measured from a clean face, and there rev-vdW-DF2 was off by 0.4 eV (56%). The tilts of 22 were off by 23° (109%), mostly too large. The thicknesses of 13 were off by 18%, and the densities of 18 by 19%, both mostly too small. The energies are unchecked. A second, harder search of 55 random layers found a packing over 0.1 eV lower for 3 of them, by up to 0.3 eV (16%). It moved their changes of work function, which depend strongly on the packing, by about 0.14 eV (12%) on average, and by up to 1.6 eV. Finer k-points moved 16 layers' energies by at most 0.02 eV (0.3% on average). The layer is a perfect crystal with at most three molecules in its cell, on a perfect face. So small a cell can space the heads unevenly, which overstates a layer's crowding. A real layer has disordered chains, domains and pinholes, and may rebuild the face, as thiolates do on Cu, Ag and Au by binding adatoms. The search started from the stated form of the head, with acidic protons free to move, so another form may be lower. No barrier to forming the layer, or to its falling apart, was calculated. The energies leave out the entropy that a gas loses on binding, and any solvent, so they don't by themselves say which density forms. ", "face": {"name": "bare β-Ga₂O₃(010), rebuilt into ridges", "made": "The slab was cut from the bulk crystal, with 6 planes, of which the lowest 2 are held. Its back is bare and relaxed. A wide search with a learned potential then found this form, in which a quarter of the top plane's Ga, each with two O, have moved on top of the rest, in rows, so that no Ga on that side has only three O. In rev-vdW-DF2, in our DFT code and a larger cell, it's 0.9 eV per nm² lower than the relaxed cut. It keeps the lattice constants of r²SCAN+rVV10, and was relaxed again in each layer's own cell.", "caveat": "A layer may bind the face as it was cut so much more strongly as to undo this form, which the search didn't try."}, "molecule": {"formula": "C₅H₁₀O₂", "smiles": "OC(=O)CCCC", "R": "butyl"}, "equation": "R–COOH → RCOO* + H*", "notation": "* marks what is on the face, and a negative energy is downhill from the clean face and the gas. The H* is on one of the face's anions. A tilt is from the face's normal, and the thickness runs from the clean face's highest atom to each molecule's highest, both other than H, and is averaged over the cell's molecules. The change of work function is that of the vacuum level over the face, against that under the slab. It leaves out band bending.", "layers": [{"molecules_per_nm²": 4.37, "area_per_molecule_Å²": 22.9, "molecules_in_the_cell": 3, "k_points": "2×3", "energy_of_the_equation_per_molecule_eV": {"rev-vdW-DF2": -2.17, "r²SCAN+rVV10": -2.53, "optB88-vdW": -2.43, "BEEF-vdW": -1.69}, "energy_per_area_in_rev-vdW-DF2_eV_per_nm²": -9.5, "change_of_work_function_eV": {"rev-vdW-DF2": -2.86, "r²SCAN+rVV10": -2.95, "optB88-vdW": -2.87, "BEEF-vdW": -2.85}, "tilt_of_each_tail_degrees": [31, 28, 28], "thickness_Å": 4.9, "gauche_bonds_within_the_cell's_tails": 0, "each_molecule's_bonds_to_the_face_Å": ["O–Ga 1.96, O–Ga 2.17", "O–Ga 1.98, O–Ga 2.07", "O–Ga 1.96, O–Ga 2.05, O–Ga 2.27"], "packings_relaxed_with_the_potential": 480, "DFT's_other_packings_above_it_eV_per_molecule": [0.0, 0.02, 0.11], "notes_on_the_results": {"doubts": ["One of the face's O has moved by 3.3 Å under the layer, and the values include that change of the face."]}}, {"molecules_per_nm²": 2.91, "area_per_molecule_Å²": 34.4, "molecules_in_the_cell": 2, "k_points": "2×3", "energy_of_the_equation_per_molecule_eV": {"rev-vdW-DF2": -2.38, "r²SCAN+rVV10": -2.77, "optB88-vdW": -2.65, "BEEF-vdW": -1.98}, "energy_per_area_in_rev-vdW-DF2_eV_per_nm²": -6.9, "change_of_work_function_eV": {"rev-vdW-DF2": -2.34, "r²SCAN+rVV10": -2.42, "optB88-vdW": -2.34, "BEEF-vdW": -2.32}, "tilt_of_each_tail_degrees": [61, 60], "thickness_Å": 3.3, "gauche_bonds_within_the_cell's_tails": 0, "each_molecule's_bonds_to_the_face_Å": ["O–Ga 1.98, O–Ga 2.05", "O–Ga 1.96, O–Ga 2.08"], "packings_relaxed_with_the_potential": 480, "DFT's_other_packings_above_it_eV_per_molecule": [0.04, 0.15]}, {"molecules_per_nm²": 1.46, "area_per_molecule_Å²": 68.7, "molecules_in_the_cell": 1, "k_points": "2×3", "energy_of_the_equation_per_molecule_eV": {"rev-vdW-DF2": -2.61, "r²SCAN+rVV10": -3.02, "optB88-vdW": -2.85, "BEEF-vdW": -2.14}, "energy_per_area_in_rev-vdW-DF2_eV_per_nm²": -3.8, "change_of_work_function_eV": {"rev-vdW-DF2": -1.37, "r²SCAN+rVV10": -1.41, "optB88-vdW": -1.37, "BEEF-vdW": -1.35}, "tilt_of_each_tail_degrees": [71], "thickness_Å": 2.4, "gauche_bonds_within_the_cell's_tails": 0, "each_molecule's_bonds_to_the_face_Å": ["O–Ga 2.06, O–Ga 2.10, O–Ga 2.20"], "packings_relaxed_with_the_potential": 240, "DFT's_other_packings_above_it_eV_per_molecule": [0.02, 0.07, 0.07, 0.1], "notes_on_the_results": {"doubts": ["One of the face's Ga has moved by 1.3 Å under the layer, and the values include that change of the face."]}}], "between_the_densities": {"molecules_per_nm²_with_the_lowest_energy_per_molecule": {"rev-vdW-DF2": 1.46, "r²SCAN+rVV10": 1.46, "optB88-vdW": 1.46, "BEEF-vdW": 1.46}, "one_density_is_within_0.05_eV_of_the_lowest_in_every_method": true, "energy_of_each_added_molecule_eV": {"from 1.46 to 2.91 per nm²": {"rev-vdW-DF2": -2.2, "r²SCAN+rVV10": -2.5, "optB88-vdW": -2.5, "BEEF-vdW": -1.8}, "from 2.91 to 4.37 per nm²": {"rev-vdW-DF2": -1.8, "r²SCAN+rVV10": -2.1, "optB88-vdW": -2.0, "BEEF-vdW": -1.1}}, "note": "An added molecule's energy is a small difference between two layers, which magnifies their errors several times."}, "structure_of_one_layer": {"molecules_per_nm²": 4.37, "cell_Å": [[2.884, 11.854, 0.0], [-5.797, 0.0, 0.0], [0.0, 0.0, 36.0]], "atoms_Å": ["Ga -2.88 7.38 1.37 held", "Ga -0.05 4.48 1.37 held", "Ga 1.46 10.06 1.40 held", "Ga -4.38 1.80 1.40 held", "O -1.26 7.88 1.00 held", "O -1.66 3.98 1.00 held", "O 1.37 8.22 1.04 held", "O -4.30 3.64 1.04 held", "O -4.34 0.07 1.01 held", "O 1.42 11.79 1.01 held", "Ga -1.46 0.98 2.49 held", "Ga -1.47 10.88 2.49 held", "Ga -2.79 4.06 2.47 held", "Ga -0.13 7.80 2.47 held", "O 0.07 2.01 2.72 held", "O -2.99 9.85 2.72 held", "O -2.98 2.07 2.68 held", "O 0.05 9.79 2.68 held", "O 0.10 5.85 2.57 held", "O -3.03 6.01 2.57 held", "Ga -2.92 6.92 4.22", "Ga -0.01 4.91 4.22", "Ga 1.57 9.95 4.27", "Ga -4.47 1.91 4.26", "O -1.30 7.79 4.10", "O -1.67 4.12 4.15", "O 1.32 7.97 4.16", "O -4.24 3.90 4.15", "O -1.42 11.84 4.12", "O -1.48 0.01 4.14", "Ga -1.49 1.01 5.70", "Ga -1.40 10.81 5.66", "Ga -2.84 4.06 5.72", "Ga -0.13 7.86 5.63", "O 0.07 2.00 5.70", "O -3.03 2.08 5.71", "O 0.16 9.78 5.69", "O 0.09 5.96 5.74", "O -2.91 5.98 5.80", "Ga -2.78 6.99 7.35", "Ga 0.09 4.99 7.32", "Ga 1.77 9.98 7.36", "Ga -4.53 2.00 7.25", "O -1.20 7.92 7.26", "O -1.50 4.01 7.24", "O -1.50 11.91 7.13", "Ga -1.74 2.81 8.60", "Ga -3.17 -0.20 8.50", "Ga -1.34 6.05 10.20", "Ga 0.03 8.08 8.78", "O -4.24 3.89 7.20", "O 0.05 6.00 8.88", "O -2.86 5.95 8.93", "O 1.49 8.03 7.42", "O -2.98 9.85 5.76", "O -1.52 0.01 7.30", "O -3.18 1.74 8.74", "O -0.18 1.77 8.62", "O 0.40 9.94 8.72", "O -1.41 7.97 10.16", "O -0.02 6.22 11.65", "C 0.89 7.14 11.60", "O 1.22 7.81 10.57", "C 1.54 7.44 12.93", "C 0.50 8.09 13.87", "C 1.07 8.40 15.25", "C 0.05 9.12 16.14", "H 2.41 8.09 12.79", "H 1.89 6.49 13.37", "H 0.12 9.02 13.40", "H -0.37 7.42 13.96", "H 1.38 7.46 15.73", "H 1.98 9.02 15.16", "H 0.46 9.34 17.14", "H -0.26 10.08 15.69", "H -0.86 8.51 16.27", "O -5.53 -1.76 8.90", "C -5.36 -1.05 9.95", "O -4.31 -0.33 10.12", "C -6.34 -1.09 11.09", "C -6.16 -0.00 12.15", "C -7.13 -0.18 13.32", "C -6.88 0.80 14.46", "H -6.23 -2.09 11.54", "H -7.36 -1.11 10.67", "H -5.12 -0.02 12.52", "H -6.29 0.99 11.68", "H -8.17 -0.10 12.95", "H -7.02 -1.21 13.70", "H -7.58 0.63 15.30", "H -5.86 0.69 14.86", "H -7.00 1.84 14.13", "O 3.19 5.21 11.57", "C 3.31 4.00 11.20", "O 4.23 3.79 10.29", "C 2.47 2.90 11.73", "C 1.43 3.33 12.77", "C 2.01 3.68 14.15", "C 0.94 4.21 15.10", "H 3.15 2.11 12.12", "H 1.99 2.42 10.85", "H 0.86 4.19 12.38", "H 0.71 2.50 12.89", "H 2.49 2.79 14.59", "H 2.81 4.44 14.03", "H 1.37 4.51 16.07", "H 0.42 5.09 14.67", "H 0.17 3.45 15.29", "H -0.56 0.91 8.23", "H -3.79 5.93 9.26", "H -2.25 8.36 9.83"]}, "run_times": ["rev-vdW-DF2 relaxation of a molecule in VASP, with the learned potential PET-MAD-S choosing the steps, 2 runs (17 atoms): 191 to 204 s each on 32 vCPUs (AMD EPYC).", "single points of a molecule in VASP, in rev-vdW-DF2, optB88-vdW, BEEF-vdW (17 atoms): 233 s on 32 vCPUs (AMD EPYC).", "single points of a molecule in VASP, in r²SCAN+rVV10 (17 atoms): 247 s on 32 vCPUs (Intel Xeon).", "search over packings with the learned potential PET-MAD-S and D3, 36 runs (82 to 111 atoms): 632 to 2,169 s each on 32 vCPUs (AMD EPYC, Intel Xeon).", "rev-vdW-DF2 relaxation in VASP, with the learned potential PET-MAD-S choosing the steps, 16 runs (60 to 111 atoms): 466 to 1,161 s each on 32 vCPUs (AMD EPYC, Intel Xeon).", "single points in VASP, in rev-vdW-DF2, optB88-vdW, BEEF-vdW, 4 runs (60 to 111 atoms): 728 to 1,434 s each on 32 vCPUs (AMD EPYC, Intel Xeon).", "single points in VASP, in r²SCAN+rVV10, 4 runs (60 to 111 atoms): 2,431 to 2,817 s each on 32 vCPUs (AMD EPYC, Intel Xeon).", "single points in VASP, in rev-vdW-DF2, with spin, 3 runs (77 to 111 atoms): 499 to 1,428 s each on 32 vCPUs (AMD EPYC, Intel Xeon).", "search over packings with the learned potential PET-MAD-S and D3, 19 runs (71 to 77 atoms): 241 to 508 s each on 16 vCPUs (AMD EPYC, Intel Xeon)."]}